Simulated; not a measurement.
{"title": "Ordered monolayers of R–PO(OH)₂ (R = pentafluorophenyl) on bare GaN(10-10)", "method": "Plane-wave PAW DFT in VASP 6.6.1, at 0 K with no vibrations. rev-vdW-DF2 relaxed the structures, and r²SCAN+rVV10, optB88-vdW and BEEF-vdW are single points on those. The three vdW-DFs use VASP's recommended PAW datasets at 500 eV, and r²SCAN+rVV10 harder ones at 600 eV. The single points have real-space projectors, a dipole correction and on a metal a finer mesh of k-points than the relaxations. Smearing is Gaussian, of 0.15 eV on a metal and otherwise 0.03, and energies are extrapolated to none. At each density, rigid molecules with extended chains were packed from random starts, the learned potential PET-MAD-S with D3 relaxed and varied the best of those, and DFT relaxed the lowest few. The free molecule is the lowest of up to four conformers, with its chain extended. A second search on the potential began from the lowest arrangements of the heads and their protons that it had found with ethyl tails.", "known_errors": "This kind of calculation missed our marks against measured monolayers, each of which was compared at its measured density, or else at the one with the lowest energy per molecule. For 33 layers the change of work function was off by 0.5 to 0.6 eV (69 to 87%, by the functional), mostly too negative, which is about as poor as guessing one value. Only 8 of those were measured from a clean face, and there rev-vdW-DF2 was off by 0.4 eV (56%). The tilts of 22 were off by 23° (109%), mostly too large. The thicknesses of 13 were off by 18%, and the densities of 18 by 19%, both mostly too small. The energies are unchecked. A second, harder search of 55 random layers found a packing over 0.1 eV lower for 3 of them, by up to 0.3 eV (16%). It moved their changes of work function, which depend strongly on the packing, by about 0.14 eV (12%) on average, and by up to 1.6 eV. Finer k-points moved 16 layers' energies by at most 0.02 eV (0.3% on average). The layer is a perfect crystal with at most three molecules in its cell, on a flat face. So small a cell can space the heads unevenly, which overstates a layer's crowding. A real layer has disordered chains, domains and pinholes, and may rebuild the face, as thiolates do on Cu, Ag and Au by binding adatoms. The search started from the stated form of the head, with acidic protons free to move, so another form may be lower. No barrier to forming the layer, or to its falling apart, was calculated. The energies leave out the entropy that a gas loses on binding, and any solvent, so they don't by themselves say which density forms. ", "face": {"name": "bare GaN(10-10)", "made": "The slab was cut from the bulk crystal, with 4 bilayers and a bare, relaxed back. The lowest 2 are held. It keeps the lattice constants of r²SCAN+rVV10, and was relaxed again in each layer's own cell."}, "molecule": {"formula": "C₆H₂F₅O₃P", "smiles": "OP(=O)(O)c1c(F)c(F)c(F)c(F)c1F", "R": "pentafluorophenyl"}, "equation": "R–PO(OH)₂ → RPO₃H* + H*", "notation": "* marks what is on the face, and a negative energy is downhill from the clean face and the gas. The H* is on one of the face's anions. A tilt is from the face's normal, and the thickness runs from the clean face's highest atom to each molecule's highest, both other than H, and is averaged over the cell's molecules. The change of work function is that of the vacuum level over the face, against that under the slab. It leaves out band bending.", "layers": [{"molecules_per_nm²": 4.06, "area_per_molecule_Å²": 24.7, "molecules_in_the_cell": 2, "k_points": "2×3", "energy_of_the_equation_per_molecule_eV": {"rev-vdW-DF2": -4.56, "r²SCAN+rVV10": -5.03, "optB88-vdW": -4.94, "BEEF-vdW": -4.07}, "energy_per_area_in_rev-vdW-DF2_eV_per_nm²": -18.5, "change_of_work_function_eV": {"rev-vdW-DF2": 1.69, "r²SCAN+rVV10": 1.77, "optB88-vdW": 1.73, "BEEF-vdW": 1.9}, "tilt_of_each_tail_degrees": [7, 38], "thickness_Å": 8.1, "each_molecule's_bonds_to_the_face_Å": ["O–Ga 1.86, O–Ga 1.88", "O–Ga 1.86"], "packings_relaxed_with_the_potential": 480, "DFT's_other_packings_above_it_eV_per_molecule": [0.04, 0.12, 0.13], "notes_on_the_results": {"doubts": ["Protons moved as it relaxed. In each cell the molecules have given 3 to the face, where by the equation they give 2. The values are of the relaxed structure."]}}, {"molecules_per_nm²": 3.04, "area_per_molecule_Å²": 32.9, "molecules_in_the_cell": 1, "k_points": "3×3", "energy_of_the_equation_per_molecule_eV": {"rev-vdW-DF2": -5.54, "r²SCAN+rVV10": -6.03, "optB88-vdW": -5.9, "BEEF-vdW": -5.27}, "energy_per_area_in_rev-vdW-DF2_eV_per_nm²": -16.9, "change_of_work_function_eV": {"rev-vdW-DF2": 1.95, "r²SCAN+rVV10": 2.06, "optB88-vdW": 1.98, "BEEF-vdW": 2.16}, "tilt_of_each_tail_degrees": [35], "thickness_Å": 7.6, "each_molecule's_bonds_to_the_face_Å": ["O–Ga 1.84, O–Ga 1.85"], "packings_relaxed_with_the_potential": 213, "DFT's_other_packings_above_it_eV_per_molecule": [0.05, 0.09], "notes_on_the_results": {"doubts": ["Protons moved as it relaxed. In each cell the molecules have given 2 to the face, where by the equation they give 1. The values are of the relaxed structure."]}}, {"molecules_per_nm²": 2.43, "area_per_molecule_Å²": 41.1, "molecules_in_the_cell": 2, "k_points": "1×3", "energy_of_the_equation_per_molecule_eV": {"rev-vdW-DF2": -5.41, "r²SCAN+rVV10": -5.9, "optB88-vdW": -5.75, "BEEF-vdW": -5.13}, "energy_per_area_in_rev-vdW-DF2_eV_per_nm²": -13.2, "change_of_work_function_eV": {"rev-vdW-DF2": 1.76, "r²SCAN+rVV10": 1.86, "optB88-vdW": 1.78, "BEEF-vdW": 1.94}, "tilt_of_each_tail_degrees": [38, 38], "thickness_Å": 7.6, "each_molecule's_bonds_to_the_face_Å": ["O–Ga 1.86, O–Ga 1.86", "O–Ga 1.86, O–Ga 1.87"], "packings_relaxed_with_the_potential": 479, "DFT's_other_packings_above_it_eV_per_molecule": [0.04, 0.13], "notes_on_the_results": {"doubts": ["Protons moved as it relaxed. In each cell the molecules have given 4 to the face, where by the equation they give 2. The values are of the relaxed structure."]}}], "between_the_densities": {"molecules_per_nm²_with_the_lowest_energy_per_molecule": {"rev-vdW-DF2": 3.04, "r²SCAN+rVV10": 3.04, "optB88-vdW": 3.04, "BEEF-vdW": 3.04}, "one_density_is_within_0.05_eV_of_the_lowest_in_every_method": true, "energy_of_each_added_molecule_eV": {"from 2.43 to 3.04 per nm²": {"rev-vdW-DF2": -6.1, "r²SCAN+rVV10": -6.6, "optB88-vdW": -6.5, "BEEF-vdW": -5.8}, "from 3.04 to 4.06 per nm²": {"rev-vdW-DF2": -1.6, "r²SCAN+rVV10": -2.0, "optB88-vdW": -2.1, "BEEF-vdW": -0.5}}, "note": "An added molecule's energy is a small difference between two layers, which magnifies their errors several times."}, "structure_of_one_layer": {"molecules_per_nm²": 4.06, "cell_Å": [[-8.053, 1.516, 0.0], [-0.323, -6.063, 0.0], [0.0, 0.0, 36.0]], "atoms_Å": ["Ga -1.47 -0.62 1.25 held", "N -2.65 -5.10 1.00 held", "Ga -1.55 -3.80 1.80 held", "N -2.48 -2.09 1.88 held", "Ga -0.33 -6.04 3.78 held", "N -1.26 -4.34 3.73 held", "Ga -8.21 -1.52 4.62 held", "N -1.09 -1.32 4.65 held", "Ga -6.98 -3.78 6.51", "N -7.92 -2.06 6.51", "Ga -1.56 -3.79 7.44", "N -2.49 -2.08 7.42", "Ga -8.05 1.55 9.29", "N -1.25 -4.33 9.33", "Ga -0.15 -2.99 10.22", "N -3.87 -2.87 10.13", "Ga -7.06 -3.65 1.25 held", "N -7.91 -2.07 1.00 held", "Ga -6.81 -0.77 1.80 held", "N -7.74 0.94 1.88 held", "Ga -5.59 -3.01 3.78 held", "N -6.52 -1.31 3.73 held", "Ga -5.42 -0.00 4.62 held", "N -6.68 -4.35 4.65 held", "Ga -4.20 -2.27 6.51", "N -5.13 -0.55 6.48", "Ga -6.82 -0.75 7.43", "N -7.75 0.97 7.44", "Ga -5.60 -3.02 9.30", "N -6.51 -1.31 9.29", "Ga -5.41 -0.00 10.22", "N -1.09 -1.30 10.11", "Ga -4.27 -2.13 1.25 held", "N -5.12 -0.56 1.00 held", "Ga -4.02 0.75 1.80 held", "N -5.27 -3.61 1.88 held", "Ga -2.80 -1.50 3.78 held", "N -3.73 0.21 3.73 held", "Ga -2.95 -4.55 4.62 held", "N -3.88 -2.83 4.65 held", "Ga -1.40 -0.75 6.51", "N -2.65 -5.10 6.50", "Ga -4.36 -5.30 7.41", "N -5.29 -3.58 7.44", "Ga -2.80 -1.51 9.26", "N -3.74 0.18 9.23", "Ga -2.98 -4.58 10.18", "N -6.66 -4.37 10.18", "O -4.97 -0.43 12.00", "P -3.53 -0.31 12.59", "O -2.76 -1.59 12.42", "O -2.82 0.91 11.95", "C -3.67 0.02 14.36", "C -4.87 0.31 15.03", "F -6.04 0.43 14.37", "C -4.92 0.46 16.42", "F -6.09 0.72 17.03", "C -3.75 0.35 17.18", "F -3.80 0.51 18.51", "C -2.55 0.06 16.54", "F -1.42 -0.06 17.26", "C -2.52 -0.10 15.16", "F -1.34 -0.42 14.61", "H -6.95 -4.13 11.16", "O -7.76 -1.49 12.03", "P -8.30 -2.57 13.03", "O -9.69 -2.10 13.56", "O -8.25 -3.94 12.43", "C -7.26 -2.48 14.51", "C -7.72 -2.18 15.80", "F -9.01 -1.87 16.05", "C -6.88 -2.20 16.91", "F -7.37 -1.93 18.14", "C -5.54 -2.49 16.75", "F -4.71 -2.51 17.81", "C -5.03 -2.77 15.48", "F -3.72 -3.02 15.33", "C -5.90 -2.78 14.40", "F -5.38 -3.12 13.18", "H -3.93 -2.57 11.12", "H -1.25 -1.05 11.11", "H -2.06 -2.78 13.18"]}, "run_times": ["rev-vdW-DF2 relaxation of a molecule in VASP, with the learned potential PET-MAD-S choosing the steps, 3 runs (17 atoms): 539 to 805 s each on 32 vCPUs (AMD EPYC).", "single points of a molecule in VASP, in rev-vdW-DF2, optB88-vdW, BEEF-vdW (17 atoms): 425 s on 32 vCPUs (AMD EPYC).", "single points of a molecule in VASP, in r²SCAN+rVV10 (17 atoms): 292 s on 32 vCPUs (AMD EPYC).", "search over packings with the learned potential PET-MAD-S and D3, 20 runs (74 to 114 atoms): 467 to 1,452 s each on 32 vCPUs (AMD EPYC, Intel Xeon).", "rev-vdW-DF2 relaxation in VASP, with the learned potential PET-MAD-S choosing the steps, 10 runs (80 to 114 atoms): 441 to 1,215 s each on 32 vCPUs (AMD EPYC, Intel Xeon).", "rev-vdW-DF2 relaxation in VASP, with the learned potential PET-MAD-S choosing the steps, 9 runs (32 to 49 atoms): 377 to 2,826 s each on 16 vCPUs (AMD EPYC, Intel Xeon).", "single points in VASP, in rev-vdW-DF2, optB88-vdW, BEEF-vdW, 3 runs (80 to 114 atoms): 1,145 to 1,906 s each on 32 vCPUs (AMD EPYC).", "single points in VASP, in r²SCAN+rVV10, 6 runs (32 to 114 atoms): 1,098 to 5,159 s each on 32 vCPUs (AMD EPYC, Intel Xeon).", "single points in VASP, in rev-vdW-DF2, with spin, 2 runs (82 to 114 atoms): 364 to 1,061 s each on 32 vCPUs (AMD EPYC, Intel Xeon).", "single points in VASP, in rev-vdW-DF2, optB88-vdW, BEEF-vdW, 3 runs (32 to 49 atoms): 539 to 1,157 s each on 16 vCPUs (AMD EPYC).", "search over packings with the learned potential PET-MAD-S and D3, 10 runs (45 to 49 atoms): 197 to 337 s each on 16 vCPUs (AMD EPYC, Intel Xeon).", "single points in VASP, in rev-vdW-DF2, with spin (49 atoms): 555 s on 16 vCPUs (AMD EPYC)."]}